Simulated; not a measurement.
{"material": "Fm-3m TbAs(100) on P-4m2 InGaAs₂(001) [zincblende (100)]", "family": "metals on semiconductors and insulators", "design": {"substrate": "InGaAs2", "film": "TbAs", "fit": 1}, "method": "One abrupt interface between two stoichiometric slabs in vacuum, at 0 K, with the film strained to the substrate. Indices are on the axes of each space group's standard setting. Each crystal was relaxed beforehand in r²SCAN+rVV10 in VASP. The learned potential PET-MAD ranked its faces and endings, and with D3 chose the arrangement, and but for magnetic metals and some other magnets set the film's thinning and inner displacements and each slab's far face, which DFT holds as they are. r²SCAN+rVV10 in our DFT code (PAW, 480 eV, dipole correction) relaxed up to 6 Å on each side of the interface, and the same atoms of each slab alone, for up to three pairs of endings. The values are those of the pair with the highest work of separation less the cost of its two cuts, which is the potential's less what the bare slabs gain in DFT. Band edges are those of the unstrained bulk crystals in HSE06, plus any spin–orbit shift from r²SCAN in VASP, lined up by the atoms' potentials in each slab's middle, and followed to the interface along any field there.", "check_against_measurements": {"summary": "The barriers were compared with published measurements on 249 pairs, whatever face was measured and with a pair's two barriers related by its measured gap, and were 0.45 eV off for electrons and 0.53 for holes (root mean square), with the largest misses on wide gaps. Their differences between two substrates under one metal beat predicting none, though for electrons only narrowly without the gaps of over 5 eV, but those between two metals on one substrate didn't: they were 0.44 eV off against 0.38, though 70% of those measured at 0.2 eV or more had the right sign. The works were compared with those of 62 pairs, mostly from liquid drops on ceramics or glass and then raised by 28% (the median by which the solid metals' calculated surface energies exceed their liquids' measured surface tensions), and were 0.76 J/m² too high on average, most of all on nitrides, SiC and diamond, and their differences were worse than predicting none (1.04 against 0.54 J/m²). The dipole is unchecked. Where two metals' barriers were calculated to differ by 0.65 eV or more, the measured difference was typically a third of that, so a ranking of metals is the calculation's, and may not hold in real contacts. The 25 electron barriers that were calculated at 0.6 eV or less, with 1.5 eV or more for holes, were 0.5 eV too low on average. About a fifth of the library was added after this comparison: most of its magnets, ordered alloys and semimetals, every crystal of over 24 atoms, and those with Pr, Nd or a noble gas. Eleven electron barriers with those metals, seven of them Cr's, were then 0.77 eV off, or 0.43 without Cr on BN, which was 2.2 eV too low. Three more were stopped unfinished.", "properties": {"electron barrier": {"bar": "missed, with an error in a change of substrate of 0.63 eV, against a bar of 0.40 and 1.31 for predicting no change", "least_change_taken_as_resolved": "0.65 eV"}, "hole barrier": {"bar": "missed, with an error in a change of substrate of 0.80 eV, against a bar of 0.40 and 1.71 for predicting no change", "least_change_taken_as_resolved": "0.8 eV"}}, "failed": {"a barrier's change between two metals on one substrate": "an error of 0.44 eV, against a bar of 0.40 and 0.38 for predicting no change", "work of separation": "an error in a change of 1.04 J/m², against a bar of 0.45 and 0.54 for predicting no change"}}, "warnings": ["Under this face, InGaAs₂'s ordered cell has planes with unlike shares of In and Ga, where a random alloy's are alike. So its bare levels and the values belong to this ordering and ending, and needn't be the alloy's.", "The 4f electrons of Tb are held in the core, as for a trivalent atom, by pslibrary's PAW files with an added f projector that was set by agreement with VASP.", "InGaAs₂ is a small ordered cell, which stands for a crystal whose mixed atoms are usually disordered. Its gap and band edges may differ from a random one's by a few tenths of an eV.", "Nothing tests how far the two crystals would react in time, or whether this interface could be grown. Other faces, endings or oxygen contents can give very different values."], "caution": "Some of these results are doubtful; see the notes after them.", "substrate": {"formula": "InGaAs2", "space_group": "P-4m2", "lattice_lengths_A": [4.129, 4.129, 5.929], "face": "(001)", "cells_in_the_ending": 2, "outer_planes_before_relaxing": "In, As₂ at 1.6 Å, Ga₂ at 3.0 Å", "on_the_relaxed_bare_face": "each element's outermost atom lies at a depth of 0.0 Å for In, 0.3 Å for As and 1.8 Å for Ga", "hse06_gap_eV": 0.56, "r2scan_rvv10_gap_without_spin_orbit_coupling_eV": 0.33, "spin_orbit_coupling_included": true, "bare_ionisation_energy_eV": 4.52, "bare_electron_affinity_eV": 3.96}, "film": {"formula": "TbAs", "space_group": "Fm-3m", "lattice_lengths_A": [5.824, 5.824, 5.824], "face": "(100)", "cells_in_the_ending": 1, "outer_planes_before_relaxing": "TbAs, TbAs at 2.9 Å", "on_the_relaxed_bare_face": "each element's outermost atom lies at a depth of 0.0 Å for As and 0.1 Å for Tb", "note": "The lattice lengths are the unstrained crystal's, and the bare levels the strained film's.", "bare_work_function_eV": 3.99}, "fit": "2 cells of TbAs(100) on 2 of InGaAs₂(001), with [010] along [110], in 34.1 Å² and 48 atoms; the film is strained by +0.2% and +0.2% in the plane and +0.2% along its normal", "values": {"electron_barrier_eV": 0.56, "hole_barrier_eV": 0.0, "work_of_separation_J_per_m2": 1.18, "shortest_distance_across_A": 3.0, "interface_dipole_eV": -0.53}, "standard_errors": {"work_of_separation_J_per_m2": 0.03, "electron_barrier_eV": 0.2, "hole_barrier_eV": 0.2, "interface_dipole_eV": 0.26, "shortest_distance_across_A": 0.06}, "definitions": {"electron_barrier_eV": "The substrate's conduction edge less the Fermi level.", "hole_barrier_eV": "The Fermi level less the substrate's valence edge.", "work_of_separation_J_per_m2": "The energy to part the interface into two relaxed slabs, with the film still strained.", "shortest_distance_across_A": "The shortest distance between an atom of the substrate and one of the film.", "interface_dipole_eV": "How far joining raises the film's levels against the substrate's, from where a common vacuum level puts them.", "standard_errors": "Rough allowances for tied endings, a field in a slab, charge in r²SCAN's bands or a semimetal's gap on the k-mesh. They aren't statistical, and leave out the method's own error."}, "search": ["the learned potential PET-MAD, with D3's dispersion, relaxed 32 placings of 2 pairs of endings, and has a work of separation of 1.17 J/m² for this one", "InGaAs₂(001) is made neutral by a partly filled outer plane, and ends, before relaxing and in 2 cells of its face, in In, As₂ at 1.6 Å, Ga₂ at 3.0 Å", "TbAs ends, before relaxing and in one cell of its face, in TbAs, TbAs at 2.9 Å", "InGaAs₂'s indices are on its ordered cell's axes, and its (001) is the (100) face of its parent zincblende", "the potential has no spin, and was given Y in place of Tb"], "other_endings": ["in the same DFT with InGaAs₂ ending in Ga, As₂ at 1.4 Å, In₂ at 3.0 Å, which ranks 0.02 J/m² behind: electron barrier 0.54 eV, hole barrier 0.02 eV, dipole −0.87 eV and work of separation 1.12 J/m², with a bare ionisation energy of 4.89 eV for InGaAs₂ and As–Ga nearest across (its joined cell's furthest atom, of Ga, moved 0.65 Å; less sure, for charge in r²SCAN's own bands and a rearranged bare slab)", "another pair of endings ties with the first, in this ranking or in the potential's alone, so its values could have come first"], "bonding": "shortest distance across 3.00 Å (As–In, the film's atom first); contacts within 1.17 times their covalent radii and 0.7 Å of both atoms' shortest: As–In 5.9 per nm² at 3.00–3.01 Å, Tb–As 5.9 per nm² at 3.05 Å, Tb–In 5.9 per nm² at 3.19 Å", "structure": {"cell_A": [[4.129, 4.129, 0.0], [-4.129, 4.129, 0.0], [0.0, 0.0, 46.08]], "symbols": "In As As Ga Ga As As In In As As Ga Ga As As In In As As Ga Ga As As In In As As Ga Ga As As In Tb As Tb As Tb As Tb As Tb As Tb As Tb As Tb As", "substrate_atoms": 32, "positions_from_the_learned_potential_A": [[-0.0, 0.0, 6.72], [0.0, 5.79, 6.97], [0.0, 2.47, 6.97], [-2.07, 6.19, 8.42], [2.06, 6.19, 8.42], [2.08, 4.13, 9.82], [-2.08, 4.13, 9.82], [0.0, 0.0, 11.42], [0.0, 4.13, 11.42], [0.0, 6.19, 13.02], [0.0, 2.06, 13.02], [2.06, 2.06, 14.38], [-2.06, 2.06, 14.38], [2.06, 4.13, 15.74], [-2.06, 4.13, 15.74], [0.0, 0.0, 17.35], [0.0, 4.13, 17.35], [0.0, 6.19, 18.95], [0.0, 2.06, 18.95], [2.06, 2.06, 20.31], [-2.06, 2.06, 20.31], [2.06, 4.13, 21.67], [-2.06, 4.13, 21.67], [0.0, 0.0, 23.27], [0.0, 4.13, 23.27], [-0.0, 6.17, 24.87], [-0.0, 2.09, 24.87], [2.06, 2.07, 26.25], [-2.07, 2.07, 26.25], [2.44, 4.13, 27.64], [-2.45, 4.13, 27.64], [-0.0, 4.12, 28.34], [0.0, 2.08, 39.22], [-2.06, 4.14, 39.36], [-2.06, 4.14, 36.43], [0.0, 2.07, 36.4], [0.0, 2.11, 33.51], [2.09, 4.14, 33.53], [-2.18, 4.14, 30.66], [-0.0, 2.18, 30.59], [0.0, 6.2, 39.22], [2.07, 4.14, 39.36], [2.07, 4.14, 36.43], [0.0, 6.2, 36.4], [0.0, 6.17, 33.51], [-2.09, 4.14, 33.53], [2.18, 4.14, 30.66], [-0.0, 6.1, 30.59]], "relaxed_positions_A": [[-0.0, 0.0, 6.72], [0.0, 5.79, 6.97], [0.0, 2.47, 6.97], [-2.07, 6.19, 8.42], [2.06, 6.19, 8.42], [2.08, 4.13, 9.82], [-2.08, 4.13, 9.82], [0.0, 0.0, 11.42], [0.0, 4.13, 11.42], [0.0, 6.19, 13.02], [0.0, 2.06, 13.02], [2.06, 2.06, 14.38], [-2.06, 2.06, 14.38], [2.06, 4.13, 15.74], [-2.06, 4.13, 15.74], [0.0, 0.0, 17.35], [0.0, 4.13, 17.35], [0.0, 6.19, 18.95], [0.0, 2.06, 18.95], [2.06, 2.06, 20.31], [-2.06, 2.06, 20.31], [2.06, 4.13, 21.67], [-2.06, 4.13, 21.67], [0.0, 0.0, 23.27], [0.0, 4.13, 23.27], [0.0, 6.18, 24.87], [0.0, 2.08, 24.87], [2.07, 2.07, 26.25], [-2.06, 2.07, 26.25], [2.44, 4.13, 27.64], [-2.44, 4.13, 27.64], [0.0, 4.13, 28.32], [0.0, 2.08, 39.24], [-2.06, 4.14, 39.38], [-2.06, 4.14, 36.45], [0.0, 2.07, 36.42], [0.0, 2.1, 33.52], [2.1, 4.14, 33.55], [-2.15, 4.14, 30.67], [0.0, 2.16, 30.58], [0.0, 6.21, 39.24], [2.07, 4.14, 39.38], [2.07, 4.14, 36.45], [0.0, 6.2, 36.42], [0.0, 6.18, 33.52], [-2.1, 4.14, 33.55], [2.15, 4.14, 30.67], [0.0, 6.11, 30.58]], "largest_force_eV_per_A": 0.013}, "notes_on_the_results": {"known_limit": "Against measurements of liquid metals on crystals with a gap, this method's works of separation did worse than predicting no change. They are those of ideal, clean faces, and can be many times the measured ones, above all on diamond, SiC and nitrides. Where our DFT code holds a lanthanide's 4f shell in the core, it uses pslibrary's PAW files with an added f projector. That projector was set by agreement with VASP, so a repeat in VASP isn't wholly independent. ", "warnings": ["InGaAs₂'s bare levels, and so the dipole, are those of its partly filled plane, and may be far from a real surface's. So may the line-up, where the crystals hardly bond.", "The Fermi level has reached r²SCAN's own valence band, whose carriers hold it back, so the barriers are less sure. The edges are read just behind the relaxed atoms.", "TbAs has few states at its Fermi level, which its faces, strain or doping can therefore move, and it's calculated without spin–orbit coupling. On this k-mesh its slab shows a gap of 0.11 eV, within which that level is unsure, and the standard errors allow half of it."]}, "run_times": ["structure search with the learned potential PET-MAD and D3 (48 atoms): 142 s on 16 vCPUs (AMD EPYC).", "r²SCAN+rVV10 potentials and edges of a bulk crystal in our DFT code (4 atoms): 6 s on 16 vCPUs (AMD EPYC).", "HSE06 band edges of a bulk crystal in our DFT code (4 atoms): 7 s on 16 vCPUs (AMD EPYC).", "r²SCAN+rVV10 relaxation of a slab in our DFT code, 5 runs (16 to 48 atoms): 24 to 139 s each on 16 vCPUs (AMD EPYC).", "r²SCAN+rVV10 single point of a slab in our DFT code, 5 runs (16 to 48 atoms): 27 to 318 s each on 16 vCPUs (AMD EPYC, Intel Xeon)."]}